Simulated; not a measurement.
{"series": "The Σ53 (6-41)[11-2] symmetric tilt boundary in CsCl type crystals", "what_changes": "the crystal", "about": "These values are gathered from the members' own records, and the series may have further members that aren't given here. A pair of members is compared in the methods that have both. The methods disagree on it if two put it in opposite orders, each by more than any stated margin, and it's otherwise too close to tell if one is within that margin. Signs are counted likewise. A percentage is null where the mean size is within the margin. Agreement between methods doesn't show that they're right.", "quantities": [{"quantity": "the boundary's energy, in J/m²", "methods_and_checks": [{"for": ["CoAl"], "about": "DFT at 0 K in the DFT code, on the lowest form that a search with potentials found, but for any that was set aside. The boundary has the crystal's own composition. The parted faces keep the boundary's repeat, with no larger reconstruction, and may keep part of the boundary. A larger repeat or a further search may find a weaker cut. Our energies of conducting compounds' boundaries have no lab check, as we found no usable measurement."}, {"for": ["IrAl", "RhAl", "RuAl"], "about": "DFT at 0 K in the DFT code, on the lowest form that a search with potentials found, but for any that was set aside. r²SCAN relaxed it, and PBEsol and RPBE are single points, scaled to their own bulk volumes. The boundary has the crystal's own composition. The parted faces keep the boundary's repeat, with no larger reconstruction, and may keep part of the boundary. A larger repeat or a further search may find a weaker cut. Our energies of conducting compounds' boundaries have no lab check, as we found no usable measurement."}], "members": [{"member": "CoAl"}, {"member": "IrAl", "r²SCAN": 1.624, "PBEsol": 1.579, "RPBE": 1.375}, {"member": "RhAl", "r²SCAN": 1.688, "PBEsol": 1.65, "RPBE": 1.43}, {"member": "RuAl", "r²SCAN": 1.757, "PBEsol": 1.758, "RPBE": 1.561}]}, {"quantity": "the work of separation, in J/m²", "methods_and_checks": [{"for": ["CoAl"], "about": "DFT at 0 K in the DFT code, on the lowest form that a search with potentials found, but for any that was set aside. The boundary has the crystal's own composition. The parted faces keep the boundary's repeat, with no larger reconstruction, and may keep part of the boundary. A larger repeat or a further search may find a weaker cut. Our energies of conducting compounds' boundaries have no lab check, as we found no usable measurement."}, {"for": ["IrAl", "RhAl", "RuAl"], "about": "DFT at 0 K in the DFT code, on the lowest form that a search with potentials found, but for any that was set aside. r²SCAN relaxed it, and PBEsol and RPBE are single points, scaled to their own bulk volumes. The boundary has the crystal's own composition. The parted faces keep the boundary's repeat, with no larger reconstruction, and may keep part of the boundary. A larger repeat or a further search may find a weaker cut. Our energies of conducting compounds' boundaries have no lab check, as we found no usable measurement."}], "members": [{"member": "CoAl"}, {"member": "IrAl", "r²SCAN": 3.04, "PBEsol": 3.23, "RPBE": 2.48}, {"member": "RhAl", "r²SCAN": 2.82, "PBEsol": 3.01, "RPBE": 2.27}, {"member": "RuAl", "r²SCAN": 3.58, "PBEsol": 3.87, "RPBE": 3.04}]}, {"quantity": "the excess volume, in Å³/Å²", "methods_and_checks": [{"for": ["CoAl"], "about": "DFT at 0 K in the DFT code, on the lowest form that a search with potentials found, but for any that was set aside. The boundary has the crystal's own composition. The parted faces keep the boundary's repeat, with no larger reconstruction, and may keep part of the boundary. A larger repeat or a further search may find a weaker cut. Our energies of conducting compounds' boundaries have no lab check, as we found no usable measurement."}, {"for": ["IrAl", "RhAl", "RuAl"], "about": "DFT at 0 K in the DFT code, on the lowest form that a search with potentials found, but for any that was set aside. r²SCAN relaxed it, and PBEsol and RPBE are single points, scaled to their own bulk volumes. The boundary has the crystal's own composition. The parted faces keep the boundary's repeat, with no larger reconstruction, and may keep part of the boundary. A larger repeat or a further search may find a weaker cut. Our energies of conducting compounds' boundaries have no lab check, as we found no usable measurement."}], "members": [{"member": "CoAl"}, {"member": "IrAl", "r²SCAN": 0.51}, {"member": "RhAl", "r²SCAN": 0.43}, {"member": "RuAl", "r²SCAN": 0.35}]}]}